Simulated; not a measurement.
{"material": "Pbam Ca₂SnO₄(111) on I-42d CuInS₂(101)", "family": "junctions of semiconductors and insulators", "design": {"substrate": "CuInS2", "film": "Ca2SnO4", "fit": 1}, "method": "One abrupt interface between two stoichiometric slabs in vacuum, at 0 K, with the film strained to the substrate. Indices are on the axes of each space group's standard setting. Each crystal was relaxed beforehand in r²SCAN+rVV10 in VASP. The learned potential PET-MAD ranked its faces and endings, and with D3 chose the arrangement, and but for magnetic metals and some other magnets set the film's thinning and inner displacements and each slab's far face, which DFT holds as they are. r²SCAN+rVV10 in our DFT code (PAW, 480 eV, dipole correction) relaxed up to 6 Å on each side of the interface, and the same atoms of each slab alone, for up to three pairs of endings. The values are those of the pair with the highest work of separation less the cost of its two cuts, which is the potential's less what the bare slabs gain in DFT. Band edges are those of the unstrained bulk crystals in HSE06, plus any spin–orbit shift from r²SCAN in VASP, lined up by the atoms' potentials in each slab's middle, and followed to the interface along any field there.", "check_against_measurements": {"summary": "The valence offsets were compared with published measurements on 103 pairs, whatever face was measured, and the conduction offsets on 40, many of them derived from measured gaps. They were 0.91 and 0.93 eV off (root mean square). Half of the valence offsets were within 0.38 eV, but 19 missed by over 1 eV, and the worst by 3.9 eV. Sorted afterwards, those with a face that is said to be made neutral by a partly filled plane, or with a warning of a field, did no better than predicting no change, and those with a gap of over 6 eV were about 1.2 eV off. The work and the dipole are unchecked. About a fifth of the library was added after this comparison: most of its magnets, ordered alloys and semimetals, every crystal of over 24 atoms, and those with Pr, Nd or a noble gas.", "properties": {"valence offset": {"bar": "missed, with a mean error in a change of 0.92 eV, against a bar of 0.35 and 1.76 for predicting no change", "least_change_taken_as_resolved": "0.95 eV"}, "conduction offset": {"bar": "missed, with a mean error in a change of 0.70 eV, against a bar of 0.35 and 1.42 for predicting no change", "least_change_taken_as_resolved": "0.95 eV"}}}, "known_limit": "Our DFT code often warns that a k-mesh, which is shifted off Γ, lacks the crystal's symmetry. For 107 bulk crystals with that warning, the HSE06 gaps were within 0.1 eV of VASP's. Its effect on the slabs is untested.", "warnings": ["Nothing tests how far the two crystals would react in time, or whether this interface could be grown. Other faces, endings or oxygen contents can give very different values."], "substrate": {"formula": "CuInS2", "space_group": "I-42d", "lattice_lengths_A": [5.497, 5.497, 11.102], "face": "(101)", "cells_in_the_ending": 1, "outer_planes_before_relaxing": "S, In at 0.8 Å, S at 1.4 Å, In at 2.0 Å", "on_the_relaxed_bare_face": "each element's outermost atom lies at a depth of 0.0 Å for S, 1.3 Å for In and 3.1 Å for Cu", "hse06_gap_eV": 1.19, "r2scan_rvv10_gap_without_spin_orbit_coupling_eV": 0.36, "spin_orbit_coupling_included": true, "bare_ionisation_energy_eV": 5.98, "bare_electron_affinity_eV": 4.79}, "film": {"formula": "Ca2SnO4", "space_group": "Pbam", "lattice_lengths_A": [5.748, 9.68, 3.268], "face": "(111)", "cells_in_the_ending": 1, "outer_planes_before_relaxing": "CaO₃, CaO at 0.7 Å, Sn₂O at 1.0 Å, Ca at 1.2 Å", "on_the_relaxed_bare_face": "each element's outermost atom lies at a depth of 0.0 Å for O, 0.3 Å for Ca and 1.0 Å for Sn", "note": "The lattice lengths are the unstrained crystal's, and the bare levels the strained film's.", "hse06_gap_eV": 4.47, "r2scan_rvv10_gap_without_spin_orbit_coupling_eV": 3.46, "spin_orbit_coupling_included": true, "bare_ionisation_energy_eV": 6.21, "bare_electron_affinity_eV": 1.73}, "fit": "1 cell of Ca₂SnO₄(111) on 2 of CuInS₂(101), with [10-1] along [11-1], in 68.1 Å² and 178 atoms; the film is strained by +4.7% and −2.5% in the plane and −0.8% along its normal", "values": {"valence_offset_eV": -2.47, "conduction_offset_eV": 0.81, "work_of_separation_J_per_m2": 1.17, "shortest_distance_across_A": 2.16, "interface_dipole_eV": -2.25, "alignment": "straddling (type I), with the lower conduction edge in CuInS₂ and the higher valence edge in CuInS₂"}, "standard_errors": {}, "definitions": {"valence_offset_eV": "The film's valence edge less the substrate's.", "conduction_offset_eV": "The film's conduction edge less the substrate's.", "work_of_separation_J_per_m2": "The energy to part the interface into two relaxed slabs, with the film still strained.", "shortest_distance_across_A": "The shortest distance between an atom of the substrate and one of the film.", "interface_dipole_eV": "How far joining raises the film's levels against the substrate's, from where a common vacuum level puts them."}, "search": ["the learned potential PET-MAD, with D3's dispersion, relaxed 32 placings of 2 pairs of endings, and has a work of separation of 1.19 J/m² for this one", "CuInS₂ ends, before relaxing and in one cell of its face, in S, In at 0.8 Å, S at 1.4 Å, In at 2.0 Å", "Ca₂SnO₄ ends, before relaxing and in one cell of its face, in CaO₃, CaO at 0.7 Å, Sn₂O at 1.0 Å, Ca at 1.2 Å"], "other_endings": ["in the same DFT with CuInS₂ ending in Cu, S at 0.6 Å, Cu at 1.2 Å, S at 1.7 Å, which ranks 0.33 J/m² behind: valence offset −2.08 eV, conduction offset +1.21 eV, dipole −1.77 eV and work of separation 0.83 J/m², with a bare ionisation energy of 5.90 eV for CuInS₂ and O–Cu nearest across (its joined cell's furthest atom, of Cu, moved 1.23 Å; less sure, for a rearranged joined cell)"], "bonding": "shortest distance across 2.16 Å (O–In, the film's atom first); contacts within 1.17 times their covalent radii and 0.7 Å of both atoms' shortest: O–In 4.4 per nm² at 2.16–2.23 Å, Ca–S 8.8 per nm² at 2.78–3.18 Å", "structure": {"cell_A": [[-2.749, 6.194, 0.0], [-8.246, -6.194, 0.0], [0.0, 0.0, 56.0]], "symbols": "Cu S Cu S In S In S Cu S Cu S In S In S Cu S Cu S In S In S Cu S Cu S In S In S Cu S Cu S In S In S Cu S Cu S In S In S Cu S Cu S In S In S Cu S Cu S In S In S Cu S Cu S In S In S Cu S Cu S In S In S O O Ca O Ca O Sn Sn O Ca O Ca O O O O Ca O Ca O Sn Sn O Ca O Ca O O O O Ca O Ca O Sn Sn O Ca O Ca O O O O Ca O Ca O Sn Sn O Ca O Ca O O O O Ca O Ca O Sn Sn O Ca O Ca O O O O Ca O Ca O Sn Sn O Ca O Ca O O O O Ca O Ca O Sn Sn O Ca O Ca O O", "substrate_atoms": 80, "positions_from_the_learned_potential_A": [[-8.25, -5.53, 7.26], [-4.03, 2.06, 6.62], [-7.94, -2.77, 7.91], [-7.0, -0.63, 8.09], [-2.85, 1.44, 8.67], [-9.52, -2.96, 9.45], [-2.75, 5.15, 10.04], [-4.1, 0.86, 10.78], [-8.23, -3.57, 11.26], [-7.03, -1.71, 11.87], [-2.75, 0.14, 12.49], [-1.37, 1.93, 12.96], [-2.75, 3.85, 13.72], [-9.46, -0.49, 14.33], [-8.25, -4.83, 14.95], [-6.87, -2.91, 15.71], [-8.25, -1.12, 16.18], [-1.53, 0.73, 16.8], [-2.75, 2.58, 17.41], [-9.62, -1.83, 17.89], [-8.25, -6.1, 18.64], [-3.96, 1.95, 19.26], [-8.25, -2.39, 19.88], [-6.87, -0.47, 20.64], [-2.75, 1.32, 21.11], [-1.53, 3.17, 21.72], [-2.75, 5.02, 22.34], [-4.12, 0.61, 22.81], [-8.25, -3.66, 23.57], [-6.71, -1.81, 24.19], [-2.75, 0.05, 24.8], [-1.31, 1.92, 25.59], [-2.64, 3.73, 25.95], [-9.77, -0.58, 26.62], [-8.25, -4.94, 27.41], [-4.11, 3.03, 27.57], [-8.08, -1.21, 28.34], [-1.37, 0.63, 29.2], [-2.79, 2.68, 29.61], [-9.48, -1.81, 30.22], [-5.5, 0.66, 7.26], [-6.78, -4.14, 6.62], [-5.19, 3.42, 7.91], [-1.51, -0.63, 8.09], [-8.35, 1.44, 8.67], [-4.02, -2.96, 9.45], [-5.5, -1.04, 10.04], [-9.6, 0.86, 10.78], [-5.48, 2.63, 11.26], [-4.28, 4.49, 11.87], [-8.25, 0.14, 12.49], [-6.87, 1.93, 12.96], [-5.5, -2.34, 13.72], [-3.96, -0.49, 14.33], [-5.5, 1.36, 14.95], [-4.12, 3.29, 15.71], [-2.75, -1.12, 16.18], [-7.03, 0.73, 16.8], [-5.5, -3.61, 17.41], [-4.12, -1.83, 17.89], [-5.5, 0.1, 18.64], [-6.71, -4.24, 19.26], [-5.5, 3.8, 19.88], [-1.37, -0.47, 20.64], [-8.25, 1.32, 21.11], [-4.28, -3.02, 21.72], [-5.5, -1.17, 22.34], [-9.62, 0.61, 22.81], [-5.5, 2.54, 23.57], [-3.96, 4.39, 24.19], [-8.25, 0.05, 24.8], [-6.87, 1.97, 25.55], [-5.55, -2.5, 26.08], [-4.36, -0.57, 26.59], [-5.58, 1.27, 27.34], [-6.77, -3.24, 27.88], [-2.75, -1.24, 28.31], [-6.76, 0.66, 29.18], [-5.64, -3.75, 30.14], [-3.54, -2.27, 30.34], [-5.87, -0.07, 49.38], [-5.9, 3.18, 49.01], [-1.81, 3.34, 49.09], [-7.86, -2.78, 48.9], [-5.28, -2.31, 48.99], [-1.3, 1.1, 48.83], [-7.64, -4.75, 48.34], [-5.06, 1.44, 48.41], [-8.43, 1.59, 48.4], [-1.89, -1.21, 48.29], [-10.21, -0.74, 48.06], [-7.68, -0.58, 48.05], [-3.75, -0.14, 47.58], [-3.55, 2.74, 47.79], [-6.02, -1.92, 46.79], [-5.92, 1.19, 46.54], [-2.11, 1.38, 46.52], [-7.92, -4.68, 46.3], [-7.93, 2.12, 46.17], [-1.37, -0.84, 46.05], [-10.38, -0.59, 45.86], [-4.84, -0.55, 45.85], [-8.41, -0.3, 45.77], [-4.53, 3.04, 45.57], [-1.92, 3.54, 45.3], [-7.7, -2.5, 45.25], [-3.82, -2.22, 44.99], [-3.65, 0.86, 44.92], [-6.1, -3.83, 44.08], [-5.93, -0.75, 44.03], [-2.06, -0.45, 43.83], [-10.61, -0.33, 43.76], [-7.98, 0.19, 43.48], [-4.13, 3.5, 43.33], [-2.15, 3.76, 43.17], [-4.9, -2.44, 43.17], [-8.42, -2.17, 43.02], [-4.57, 1.14, 42.86], [-1.94, 1.66, 42.59], [-7.75, -4.41, 42.52], [-6.62, 2.08, 42.32], [-3.7, -1.04, 42.27], [-8.89, 0.48, 41.37], [-5.96, -2.64, 41.32], [-4.84, 3.86, 41.12], [-2.4, 3.98, 41.05], [-8.02, -1.7, 40.78], [-4.17, 1.62, 40.62], [-2.19, 1.87, 40.47], [-7.68, 1.87, 40.47], [-8.45, -4.06, 40.32], [-4.6, -0.75, 40.16], [-1.97, -0.23, 39.89], [-10.53, -0.1, 39.81], [-6.66, 0.19, 39.61], [-6.48, 3.27, 39.57], [-8.92, -1.4, 38.67], [-8.75, 1.67, 38.62], [-4.88, 1.97, 38.42], [-2.44, 2.09, 38.35], [-8.05, -3.58, 38.07], [-4.21, -0.27, 37.92], [-2.22, -0.01, 37.76], [-7.72, -0.01, 37.76], [-0.24, 0.25, 37.61], [-4.64, -2.63, 37.45], [-4.76, 4.08, 37.18], [-2.32, 4.21, 37.11], [-6.7, -1.69, 36.91], [-6.52, 1.39, 36.86], [-8.99, -3.31, 35.98], [-8.81, -0.21, 35.94], [-4.9, 0.08, 35.67], [-2.43, 0.21, 35.62], [-8.12, -5.5, 35.38], [-4.21, -2.15, 35.19], [-4.96, 4.31, 35.09], [-7.79, -1.89, 35.12], [-2.97, 4.58, 34.87], [-7.49, 1.62, 34.79], [-4.66, 2.24, 34.54], [-2.3, 2.33, 34.39], [-6.77, -3.62, 34.33], [-6.64, -0.55, 34.14], [-0.8, 1.0, 33.06], [-8.9, -2.22, 33.31], [-4.92, -1.83, 32.98], [-2.34, -1.72, 33.0], [-2.56, 5.03, 32.55], [-7.04, 2.12, 32.6], [-5.08, 2.34, 32.49], [-7.71, -3.75, 32.51], [-3.21, 2.61, 31.74], [-7.31, -0.15, 31.9], [-4.81, 0.36, 32.2], [-2.66, 0.18, 31.74], [-9.41, 1.05, 31.49], [-6.62, -2.38, 31.49]], "relaxed_positions_A": [[-8.25, -5.53, 7.26], [-4.03, 2.06, 6.62], [-7.94, -2.77, 7.91], [-7.0, -0.63, 8.09], [-2.85, 1.44, 8.67], [-9.52, -2.96, 9.45], [-2.75, 5.15, 10.04], [-4.1, 0.86, 10.78], [-8.23, -3.57, 11.26], [-7.03, -1.71, 11.87], [-2.75, 0.14, 12.49], [-1.37, 1.93, 12.96], [-2.75, 3.85, 13.72], [-9.46, -0.49, 14.33], [-8.25, -4.83, 14.95], [-6.87, -2.91, 15.71], [-8.25, -1.12, 16.18], [-1.53, 0.73, 16.8], [-2.75, 2.58, 17.41], [-9.62, -1.83, 17.89], [-8.25, -6.1, 18.64], [-3.96, 1.95, 19.26], [-8.25, -2.39, 19.88], [-6.87, -0.47, 20.64], [-2.75, 1.32, 21.11], [-1.53, 3.17, 21.72], [-2.75, 5.02, 22.34], [-4.12, 0.61, 22.81], [-8.25, -3.66, 23.57], [-6.71, -1.81, 24.19], [-2.75, 0.05, 24.8], [-1.3, 1.92, 25.6], [-2.65, 3.73, 25.95], [-9.77, -0.59, 26.65], [-8.23, -4.95, 27.41], [-4.09, 3.02, 27.59], [-8.06, -1.21, 28.34], [-1.36, 0.63, 29.23], [-2.79, 2.68, 29.62], [-9.36, -1.94, 30.28], [-5.5, 0.66, 7.26], [-6.78, -4.14, 6.62], [-5.19, 3.42, 7.91], [-1.51, -0.63, 8.09], [-8.35, 1.44, 8.67], [-4.02, -2.96, 9.45], [-5.5, -1.04, 10.04], [-9.6, 0.86, 10.78], [-5.48, 2.63, 11.26], [-4.28, 4.49, 11.87], [-8.25, 0.14, 12.49], [-6.87, 1.93, 12.96], [-5.5, -2.34, 13.72], [-3.96, -0.49, 14.33], [-5.5, 1.36, 14.95], [-4.12, 3.29, 15.71], [-2.75, -1.12, 16.18], [-7.03, 0.73, 16.8], [-5.5, -3.61, 17.41], [-4.12, -1.83, 17.89], [-5.5, 0.1, 18.64], [-6.71, -4.24, 19.26], [-5.5, 3.8, 19.88], [-1.37, -0.47, 20.64], [-8.25, 1.32, 21.11], [-4.28, -3.02, 21.72], [-5.5, -1.17, 22.34], [-9.62, 0.61, 22.81], [-5.5, 2.54, 23.57], [-3.96, 4.39, 24.19], [-8.25, 0.05, 24.8], [-6.87, 1.96, 25.56], [-5.54, -2.5, 26.07], [-4.36, -0.58, 26.6], [-5.56, 1.27, 27.33], [-6.76, -3.24, 27.88], [-2.73, -1.24, 28.3], [-6.75, 0.67, 29.19], [-5.64, -3.74, 30.14], [-3.54, -2.26, 30.35], [-5.89, -0.05, 49.37], [-5.91, 3.2, 49.0], [-1.83, 3.36, 49.08], [-7.87, -2.76, 48.89], [-5.29, -2.28, 48.98], [-1.31, 1.12, 48.81], [-7.65, -4.73, 48.33], [-5.07, 1.46, 48.39], [-8.45, 1.61, 48.39], [-1.91, -1.19, 48.28], [-10.22, -0.72, 48.05], [-7.69, -0.55, 48.03], [-3.77, -0.12, 47.57], [-3.57, 2.76, 47.78], [-6.03, -1.89, 46.78], [-5.93, 1.21, 46.53], [-2.12, 1.4, 46.51], [-7.94, -4.66, 46.29], [-7.95, 2.14, 46.16], [-1.39, -0.82, 46.04], [-10.4, -0.57, 45.85], [-4.86, -0.52, 45.84], [-8.42, -0.28, 45.76], [-4.55, 3.07, 45.55], [-1.94, 3.56, 45.29], [-7.72, -2.48, 45.24], [-3.84, -2.2, 44.98], [-3.67, 0.88, 44.91], [-6.12, -3.81, 44.06], [-5.94, -0.73, 44.02], [-2.07, -0.43, 43.82], [-10.63, -0.31, 43.74], [-8.0, 0.21, 43.47], [-4.15, 3.52, 43.32], [-2.17, 3.78, 43.16], [-4.91, -2.41, 43.16], [-8.43, -2.15, 43.01], [-4.58, 1.16, 42.85], [-1.95, 1.68, 42.58], [-7.76, -4.39, 42.51], [-6.64, 2.1, 42.31], [-3.71, -1.02, 42.26], [-8.9, 0.5, 41.36], [-5.98, -2.62, 41.31], [-4.85, 3.88, 41.11], [-2.42, 4.0, 41.04], [-8.03, -1.68, 40.77], [-4.19, 1.64, 40.61], [-2.2, 1.9, 40.46], [-7.7, 1.9, 40.46], [-8.47, -4.04, 40.3], [-4.62, -0.72, 40.15], [-1.99, -0.2, 39.88], [-10.55, -0.08, 39.8], [-6.67, 0.21, 39.6], [-6.5, 3.29, 39.56], [-8.94, -1.38, 38.65], [-8.76, 1.69, 38.61], [-4.89, 1.99, 38.41], [-2.45, 2.11, 38.33], [-8.07, -3.56, 38.06], [-4.22, -0.25, 37.91], [-2.24, 0.01, 37.75], [-7.73, 0.01, 37.75], [-0.26, 0.27, 37.6], [-4.65, -2.61, 37.44], [-4.77, 4.11, 37.17], [-2.34, 4.23, 37.1], [-6.71, -1.67, 36.9], [-6.53, 1.41, 36.85], [-9.0, -3.29, 35.98], [-8.83, -0.19, 35.94], [-4.92, 0.1, 35.65], [-2.45, 0.24, 35.62], [-8.14, -5.48, 35.36], [-4.22, -2.13, 35.19], [-4.97, 4.34, 35.08], [-7.81, -1.87, 35.1], [-2.98, 4.61, 34.86], [-7.51, 1.65, 34.77], [-4.68, 2.27, 34.54], [-2.31, 2.38, 34.35], [-6.79, -3.6, 34.31], [-6.65, -0.53, 34.14], [-0.82, 1.03, 33.07], [-8.91, -2.19, 33.32], [-4.93, -1.82, 32.98], [-2.36, -1.7, 33.0], [-2.55, 5.08, 32.51], [-7.05, 2.14, 32.6], [-5.09, 2.37, 32.49], [-7.74, -3.72, 32.48], [-3.21, 2.63, 31.77], [-7.31, -0.13, 31.9], [-4.81, 0.38, 32.25], [-2.68, 0.19, 31.74], [-9.42, 1.04, 31.52], [-6.6, -2.37, 31.51]], "largest_force_eV_per_A": 0.052}, "run_times": ["structure search with the learned potential PET-MAD and D3 (178 atoms): 649 s on 16 vCPUs (AMD EPYC).", "r²SCAN+rVV10 potentials and edges of a bulk crystal in our DFT code, 2 runs (8 to 14 atoms): 5 to 17 s each on 16 vCPUs (AMD EPYC, Intel Xeon).", "HSE06 band edges of a bulk crystal in our DFT code, 2 runs (8 to 14 atoms): 9 to 13 s each on 16 vCPUs (AMD EPYC).", "r²SCAN+rVV10 relaxation of a slab in our DFT code, 5 runs (80 to 178 atoms): 69 to 1,078 s each on 16 vCPUs (AMD EPYC, Intel Xeon).", "r²SCAN+rVV10 single point of a slab in our DFT code, 5 runs (80 to 178 atoms): 62 to 444 s each on 16 vCPUs (AMD EPYC, Intel Xeon)."]}